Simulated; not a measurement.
{"series": "Pairs of C on a site of N with a defect on a site of O in orthorhombic Si2N2O, at the charge +1", "what_changes": "the partner", "about": "These values are gathered from the members' own records, and the series may have further members that aren't given here. A pair of members is compared in the methods that have both. The methods disagree on it if two put it in opposite orders, each by more than any stated margin, and it's otherwise too close to tell if one is within that margin. Signs are counted likewise. A percentage is null where the mean size is within the margin. Agreement between methods doesn't show that they're right.", "quantities": [{"quantity": "the relaxation volume with the Fermi level tied to the conduction band's edge, in Å³", "methods_and_checks": ["Plane-wave PAW DFT, from supercells' stresses, with each method on its own lattice. Against measurements, and as a share of their mean size, HSE06 missed the volumes of 12 dopants in Si, Ge, GaAs and diamond by 20% on average, the pressure shifts of 16 levels in Si, Ge, GaAs and InP by 19%, and the traceless dipoles of 6 defects in Si and diamond by 26%, with every clear sign right. Most of those levels' shifts are largely the band's own. No other host was checked, and so no oxide or nitride."], "members": [{"member": "N on a site of O", "HSE06": 6.2, "DD-r²SCAN": 6.9, "r²SCAN": 7.0}, {"member": "a vacancy of O", "HSE06": 19.0, "DD-r²SCAN": 19.7, "r²SCAN": 20.1}], "agreement": {"margin": 0.7, "all methods": {"on_each_member's_sign": {"agree": 2, "disagree": 0}, "on_each_pair's_order": {"agree": 1, "disagree": 0}}, "DD-r²SCAN against HSE06": {"on_each_member's_sign": {"agree": 2, "disagree": 0}, "on_each_pair's_order": {"agree": 1, "disagree": 0}, "mean_difference": 0.7, "mean_absolute_difference_as_percent_of_the_mean_size": 5.6, "mean_absolute_difference_in_changes_between_members_as_percent_of_their_mean_size": 0.0}, "r²SCAN against HSE06": {"on_each_member's_sign": {"agree": 2, "disagree": 0}, "on_each_pair's_order": {"agree": 1, "disagree": 0}, "mean_difference": 0.95, "mean_absolute_difference_as_percent_of_the_mean_size": 7.5, "mean_absolute_difference_in_changes_between_members_as_percent_of_their_mean_size": 2.3}}}]}